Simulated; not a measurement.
{"material": "Pm-3m NdCd(100) on I4/mcm AgAuF₄(100)", "family": "metals on semiconductors and insulators", "design": {"substrate": "AgAuF4", "film": "NdCd", "fit": 1}, "method": "Our DFT code. r²SCAN+rVV10 with PAW at 480 eV and a dipole correction, on two stoichiometric slabs that meet at one interface, in vacuum. A metal's slab is about 12 Å thick, and another's about 18 to 22 Å, or less in the densest crystals. The learned potential PET-MAD, with D3, thins the strained film, relaxes each slab's far face, and searches the placings of a few stored endings. It moves a magnetic metal, and some other magnets, only as a whole, and those thin as a usual metal does. For up to three pairs of endings, DFT then relaxes up to 6 Å on each side of the interface, with the rest of the film rigid, and the same atoms of each slab alone. The values are those of the pair with the highest work of separation less the cost of its two cuts, which is the potential's less what the bare slabs gain in DFT. Band edges are the unstrained bulk crystals' in HSE06, plus spin–orbit shifts from r²SCAN in VASP where an element is as heavy as Cu (in a magnet, only with Se, Br, Te or I). They are lined up by the atoms' potentials in each slab's middle, and followed to the interface along any field there. Where a metal's carriers enter r²SCAN's own bands, they are read just behind the relaxed atoms. The crystals were relaxed once beforehand in VASP's r²SCAN+rVV10, and PET-MAD ranked their faces.", "check_against_measurements": {"summary": "The barriers were compared with published measurements on 249 pairs, whatever face was measured and with a pair's two barriers related by its measured gap, and were 0.45 eV off for electrons and 0.53 for holes (root mean square), with the largest misses on wide gaps. Their differences between two substrates under one metal beat predicting none, though for electrons only narrowly without the gaps of over 5 eV, but those between two metals on one substrate didn't: they were 0.44 eV off against 0.38, though 70% of those measured at 0.2 eV or more had the right sign. The works were compared with those of 62 pairs, mostly from liquid drops on ceramics or glass and then raised by 28% (the median by which the solid metals' calculated surface energies exceed their liquids' measured surface tensions), and were 0.76 J/m² too high on average, most of all on nitrides, SiC and diamond, and their differences were worse than predicting none (1.04 against 0.54 J/m²). The dipole is unchecked. Where two metals' barriers were calculated to differ by 0.65 eV or more, the measured difference was typically a third of that, so a ranking of metals is the calculation's, and may not hold in real contacts. The 25 electron barriers that were calculated at 0.6 eV or less, with 1.5 eV or more for holes, were 0.5 eV too low on average. About a fifth of the library was added after this comparison: most of its magnets, ordered alloys and semimetals, every crystal of over 24 atoms, and those with Pr, Nd or a noble gas. Eleven electron barriers with those metals, seven of them Cr's, were then 0.77 eV off, or 0.43 without Cr on BN, which was 2.2 eV too low. Three more were stopped unfinished.", "properties": {"electron barrier": {"bar": "missed, with an error in a change of substrate of 0.63 eV, against a bar of 0.40 and 1.31 for predicting no change", "least_change_taken_as_resolved": "0.65 eV"}, "hole barrier": {"bar": "missed, with an error in a change of substrate of 0.80 eV, against a bar of 0.40 and 1.71 for predicting no change", "least_change_taken_as_resolved": "0.8 eV"}}, "failed": {"a barrier's change between two metals on one substrate": "an error of 0.44 eV, against a bar of 0.40 and 0.38 for predicting no change", "work of separation": "an error in a change of 1.04 J/m², against a bar of 0.45 and 0.54 for predicting no change"}}, "known_limit": "Against measurements of liquid metals on crystals with a gap, this method's works of separation did worse than predicting no change. They are those of ideal, clean faces, and can be many times the measured ones, above all on diamond, SiC and nitrides. Our DFT code often warns that a k-mesh, which is shifted off Γ, lacks the crystal's symmetry. For 107 bulk crystals with that warning, the HSE06 gaps were within 0.1 eV of VASP's. Its effect on the slabs is untested.", "no_result": "In the learned potential PET-MAD the two crystals' atoms mix at once, so the search found no abrupt interface.", "run_times": ["r²SCAN+rVV10 potentials and edges of a bulk crystal in our DFT code (12 atoms): 5 s on 16 vCPUs (AMD EPYC).", "HSE06 band edges of a bulk crystal in our DFT code (12 atoms): 8 s on 16 vCPUs (AMD EPYC)."]}